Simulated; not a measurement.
{"series": "Selective deposition: HfCpCl₃ [trichloro(cyclopentadienyl)hafnium] on a layer of SiMe₃(NMe₂) [(dimethylamino)trimethylsilane] on each surface", "what_changes": "the surface", "about": "These values are gathered from the members' own records, and the series may have further members that aren't given here. A pair of members is compared in the methods that have both. The methods disagree on it if two put it in opposite orders, each by more than any stated margin, and it's otherwise too close to tell if one is within that margin. Signs are counted likewise. A percentage is null where the mean size is within the margin. Agreement between methods doesn't show that they're right.", "quantities": [{"quantity": "the whole precursor's adsorption energy on the full layer, in eV", "methods_and_checks": ["Plane-wave PAW DFT on slabs in the DFT code. Learned potentials proposed the structures, r²SCAN+rVV10 converged them, and any other method is a single point on those. Energies have no zero-point terms. Each member has the fastest of its searched reactions, by transition-state theory at 250 °C and 10 Pa, so the sort can change along the series. A product can fall back until its by-product leaves, or until a further step uses it up, which is assumed to take a second. An H atom that splits off an arriving molecule on a metal is assumed not to return. The layer is one packing in a small periodic cell, on an ideal slab, and a missing molecule repeats in every cell. A real layer has a range of gaps, and boundaries and dirt, and can spread aside to make room. A co-reactant can also change it, as by hydrolysing a silane's remaining ligands. So these numbers don't say whether a real film grows. No barrier in a layer has been checked against a measurement. Forty cases on layers were searched again, from another seed and with twice the effort. In r²SCAN+rVV10, 76 bound states moved by 0.06 eV on average (5% of the binding), and three were lower by 0.2 to 0.9 eV. 126 reactions' tops moved by 0.15 eV (13% of their mean distance from the gas's level): 12 were lower by 0.2 to 1.3 eV, and 14 higher by 0.2 to 1.0. So the fastest rate at 250 °C moved over a hundredfold on 17 of 75 faces. Both searches share their potentials and their rules for sites, and can miss the same path. These are calculated steps on ideal slabs, and no forecast of whether or where a film grows, even where the methods agree. A rule that we built on such steps called 22 of 50 published cases of selective deposition rightly (44%), where always saying “no selectivity” gets 25."], "members": [{"member": "amorphous HfO₂ with 6.7 OH per nm²", "r²SCAN+rVV10": -0.76, "rev-vdW-DF2": -0.63, "optB88-vdW": -0.93, "HSE06-D3(BJ)": -0.94, "ωB97M-V": -0.88}, {"member": "amorphous SiO₂ with 4.1 OH per nm²", "r²SCAN+rVV10": -0.57, "rev-vdW-DF2": -0.49, "optB88-vdW": -0.76, "HSE06-D3(BJ)": -0.66, "ωB97M-V": -0.69}, {"member": "bare Ru(0001)", "note": "It binds more strongly beyond a barrier to its entry.", "r²SCAN+rVV10": -0.5, "rev-vdW-DF2": -0.45, "optB88-vdW": -0.64}, {"member": "bare W(110)", "r²SCAN+rVV10": -0.54, "rev-vdW-DF2": -0.48, "optB88-vdW": -0.69}], "agreement": {"margin": 0.1, "all methods": {"on_each_member's_sign": {"agree": 4, "disagree": 0}, "on_each_pair's_order": {"agree": 3, "disagree": 0, "too_close_to_tell": 3}}, "rev-vdW-DF2 against r²SCAN+rVV10": {"on_each_member's_sign": {"agree": 4, "disagree": 0}, "on_each_pair's_order": {"agree": 3, "disagree": 0, "too_close_to_tell": 3}, "mean_difference": 0.08, "mean_absolute_difference_as_percent_of_the_mean_size": 13.5, "mean_absolute_difference_in_changes_between_members_as_percent_of_their_mean_size": 32.1}, "optB88-vdW against r²SCAN+rVV10": {"on_each_member's_sign": {"agree": 4, "disagree": 0}, "on_each_pair's_order": {"agree": 3, "disagree": 0, "too_close_to_tell": 3}, "mean_difference": -0.163, "mean_absolute_difference_as_percent_of_the_mean_size": 27.4, "mean_absolute_difference_in_changes_between_members_as_percent_of_their_mean_size": 21.0}, "HSE06-D3(BJ) against r²SCAN+rVV10": {"on_each_member's_sign": {"agree": 2, "disagree": 0}, "on_each_pair's_order": {"agree": 1, "disagree": 0}, "mean_difference": -0.135, "mean_absolute_difference_as_percent_of_the_mean_size": 20.3, "mean_absolute_difference_in_changes_between_members_as_percent_of_their_mean_size": 47.4}, "ωB97M-V against r²SCAN+rVV10": {"on_each_member's_sign": {"agree": 2, "disagree": 0}, "on_each_pair's_order": {"agree": 1, "disagree": 0}, "mean_difference": -0.12, "mean_absolute_difference_as_percent_of_the_mean_size": 18.0, "mean_absolute_difference_in_changes_between_members_as_percent_of_their_mean_size": 0.0}}}, {"quantity": "the energy of the fastest reaction's top on the full layer, from the reactants, in eV", "methods_and_checks": ["Plane-wave PAW DFT on slabs in the DFT code. Learned potentials proposed the structures, r²SCAN+rVV10 converged them, and any other method is a single point on those. Energies have no zero-point terms. Each member has the fastest of its searched reactions, by transition-state theory at 250 °C and 10 Pa, so the sort can change along the series. A product can fall back until its by-product leaves, or until a further step uses it up, which is assumed to take a second. An H atom that splits off an arriving molecule on a metal is assumed not to return. The layer is one packing in a small periodic cell, on an ideal slab, and a missing molecule repeats in every cell. A real layer has a range of gaps, and boundaries and dirt, and can spread aside to make room. A co-reactant can also change it, as by hydrolysing a silane's remaining ligands. So these numbers don't say whether a real film grows. No barrier in a layer has been checked against a measurement. Forty cases on layers were searched again, from another seed and with twice the effort. In r²SCAN+rVV10, 76 bound states moved by 0.06 eV on average (5% of the binding), and three were lower by 0.2 to 0.9 eV. 126 reactions' tops moved by 0.15 eV (13% of their mean distance from the gas's level): 12 were lower by 0.2 to 1.3 eV, and 14 higher by 0.2 to 1.0. So the fastest rate at 250 °C moved over a hundredfold on 17 of 75 faces. Both searches share their potentials and their rules for sites, and can miss the same path. These are calculated steps on ideal slabs, and no forecast of whether or where a film grows, even where the methods agree. A rule that we built on such steps called 22 of 50 published cases of selective deposition rightly (44%), where always saying “no selectivity” gets 25."], "members": [{"member": "amorphous HfO₂ with 6.7 OH per nm²", "note": "O–H* + HfCpCl₃ → O–Hf(C₅H₅)Cl₂* + HCl. Its top is a constrained structure, and no saddle.", "r²SCAN+rVV10": 0.73, "rev-vdW-DF2": 0.96, "optB88-vdW": 0.57, "HSE06-D3(BJ)": 0.65, "ωB97M-V": 0.52}, {"member": "amorphous SiO₂ with 4.1 OH per nm²", "note": "O–[C₃H₉Si]* + HfCpCl₃ → O–Hf(C₅H₅)Cl₂* + [C₃H₉Si]Cl, where the inhibitor's group is in square brackets.", "r²SCAN+rVV10": 1.43, "rev-vdW-DF2": 1.52, "optB88-vdW": 1.17, "HSE06-D3(BJ)": 1.4, "ωB97M-V": 1.17}, {"member": "bare Ru(0001)", "note": "HfCpCl₃ → Hf(C₅H₅)Cl₂* + Cl*. Its top is a constrained structure, and no saddle. Somewhere on its path inhibitors have moved across the face, with no barrier calculated for that.", "r²SCAN+rVV10": -0.09, "rev-vdW-DF2": 0.07, "optB88-vdW": -0.28}, {"member": "bare W(110)", "note": "HfCpCl₃ → C₅H₄Cl₃Hf* + H*, by C–H scission. Somewhere on its path inhibitors have moved across the face, with no barrier calculated for that.", "r²SCAN+rVV10": 0.72, "rev-vdW-DF2": 0.95, "optB88-vdW": 0.85}], "agreement": {"margin": 0.1, "all methods": {"on_each_member's_sign": {"agree": 3, "disagree": 0, "too_close_to_tell": 1}, "on_each_pair's_order": {"agree": 5, "disagree": 0, "too_close_to_tell": 1}}, "rev-vdW-DF2 against r²SCAN+rVV10": {"on_each_member's_sign": {"agree": 3, "disagree": 0, "too_close_to_tell": 1}, "on_each_pair's_order": {"agree": 5, "disagree": 0, "too_close_to_tell": 1}, "mean_difference": 0.178, "mean_absolute_difference_as_percent_of_the_mean_size": 23.9, "mean_absolute_difference_in_changes_between_members_as_percent_of_their_mean_size": 10.7}, "optB88-vdW against r²SCAN+rVV10": {"on_each_member's_sign": {"agree": 3, "disagree": 0, "too_close_to_tell": 1}, "on_each_pair's_order": {"agree": 5, "disagree": 0, "too_close_to_tell": 1}, "mean_difference": -0.12, "mean_absolute_difference_as_percent_of_the_mean_size": 24.9, "mean_absolute_difference_in_changes_between_members_as_percent_of_their_mean_size": 26.3}, "HSE06-D3(BJ) against r²SCAN+rVV10": {"on_each_member's_sign": {"agree": 2, "disagree": 0}, "on_each_pair's_order": {"agree": 1, "disagree": 0}, "mean_difference": -0.055, "mean_absolute_difference_as_percent_of_the_mean_size": 5.1, "mean_absolute_difference_in_changes_between_members_as_percent_of_their_mean_size": 7.1}, "ωB97M-V against r²SCAN+rVV10": {"on_each_member's_sign": {"agree": 2, "disagree": 0}, "on_each_pair's_order": {"agree": 1, "disagree": 0}, "mean_difference": -0.235, "mean_absolute_difference_as_percent_of_the_mean_size": 21.8, "mean_absolute_difference_in_changes_between_members_as_percent_of_their_mean_size": 7.1}}}, {"quantity": "the whole precursor's adsorption energy on the layer with one molecule missing, in eV", "methods_and_checks": ["Plane-wave PAW DFT on slabs in the DFT code. Learned potentials proposed the structures, r²SCAN+rVV10 converged them, and any other method is a single point on those. Energies have no zero-point terms. Each member has the fastest of its searched reactions, by transition-state theory at 250 °C and 10 Pa, so the sort can change along the series. A product can fall back until its by-product leaves, or until a further step uses it up, which is assumed to take a second. An H atom that splits off an arriving molecule on a metal is assumed not to return. The layer is one packing in a small periodic cell, on an ideal slab, and a missing molecule repeats in every cell. A real layer has a range of gaps, and boundaries and dirt, and can spread aside to make room. A co-reactant can also change it, as by hydrolysing a silane's remaining ligands. So these numbers don't say whether a real film grows. No barrier in a layer has been checked against a measurement. Forty cases on layers were searched again, from another seed and with twice the effort. In r²SCAN+rVV10, 76 bound states moved by 0.06 eV on average (5% of the binding), and three were lower by 0.2 to 0.9 eV. 126 reactions' tops moved by 0.15 eV (13% of their mean distance from the gas's level): 12 were lower by 0.2 to 1.3 eV, and 14 higher by 0.2 to 1.0. So the fastest rate at 250 °C moved over a hundredfold on 17 of 75 faces. Both searches share their potentials and their rules for sites, and can miss the same path. These are calculated steps on ideal slabs, and no forecast of whether or where a film grows, even where the methods agree. A rule that we built on such steps called 22 of 50 published cases of selective deposition rightly (44%), where always saying “no selectivity” gets 25."], "members": [{"member": "amorphous HfO₂ with 6.7 OH per nm²", "r²SCAN+rVV10": -1.28, "rev-vdW-DF2": -0.96, "optB88-vdW": -1.33, "HSE06-D3(BJ)": -1.51, "ωB97M-V": -1.53}, {"member": "amorphous SiO₂ with 4.1 OH per nm²", "r²SCAN+rVV10": -0.75, "rev-vdW-DF2": -0.68, "optB88-vdW": -0.97, "HSE06-D3(BJ)": -0.87, "ωB97M-V": -0.84}, {"member": "bare Ru(0001)", "r²SCAN+rVV10": -2.84, "rev-vdW-DF2": -2.38, "optB88-vdW": -2.46}, {"member": "bare W(110)", "r²SCAN+rVV10": -3.17, "rev-vdW-DF2": -2.8, "optB88-vdW": -2.79}], "agreement": {"margin": 0.1, "all methods": {"on_each_member's_sign": {"agree": 4, "disagree": 0}, "on_each_pair's_order": {"agree": 6, "disagree": 0}}, "rev-vdW-DF2 against r²SCAN+rVV10": {"on_each_member's_sign": {"agree": 4, "disagree": 0}, "on_each_pair's_order": {"agree": 6, "disagree": 0}, "mean_difference": 0.305, "mean_absolute_difference_as_percent_of_the_mean_size": 15.2, "mean_absolute_difference_in_changes_between_members_as_percent_of_their_mean_size": 13.8}, "optB88-vdW against r²SCAN+rVV10": {"on_each_member's_sign": {"agree": 4, "disagree": 0}, "on_each_pair's_order": {"agree": 6, "disagree": 0}, "mean_difference": 0.122, "mean_absolute_difference_as_percent_of_the_mean_size": 12.8, "mean_absolute_difference_in_changes_between_members_as_percent_of_their_mean_size": 25.3}, "HSE06-D3(BJ) against r²SCAN+rVV10": {"on_each_member's_sign": {"agree": 2, "disagree": 0}, "on_each_pair's_order": {"agree": 1, "disagree": 0}, "mean_difference": -0.175, "mean_absolute_difference_as_percent_of_the_mean_size": 17.2, "mean_absolute_difference_in_changes_between_members_as_percent_of_their_mean_size": 20.8}, "ωB97M-V against r²SCAN+rVV10": {"on_each_member's_sign": {"agree": 2, "disagree": 0}, "on_each_pair's_order": {"agree": 1, "disagree": 0}, "mean_difference": -0.17, "mean_absolute_difference_as_percent_of_the_mean_size": 16.7, "mean_absolute_difference_in_changes_between_members_as_percent_of_their_mean_size": 30.2}}}, {"quantity": "the energy of the fastest reaction's top on the layer with one molecule missing, from the reactants, in eV", "methods_and_checks": ["Plane-wave PAW DFT on slabs in the DFT code. Learned potentials proposed the structures, r²SCAN+rVV10 converged them, and any other method is a single point on those. Energies have no zero-point terms. Each member has the fastest of its searched reactions, by transition-state theory at 250 °C and 10 Pa, so the sort can change along the series. A product can fall back until its by-product leaves, or until a further step uses it up, which is assumed to take a second. An H atom that splits off an arriving molecule on a metal is assumed not to return. The layer is one packing in a small periodic cell, on an ideal slab, and a missing molecule repeats in every cell. A real layer has a range of gaps, and boundaries and dirt, and can spread aside to make room. A co-reactant can also change it, as by hydrolysing a silane's remaining ligands. So these numbers don't say whether a real film grows. No barrier in a layer has been checked against a measurement. Forty cases on layers were searched again, from another seed and with twice the effort. In r²SCAN+rVV10, 76 bound states moved by 0.06 eV on average (5% of the binding), and three were lower by 0.2 to 0.9 eV. 126 reactions' tops moved by 0.15 eV (13% of their mean distance from the gas's level): 12 were lower by 0.2 to 1.3 eV, and 14 higher by 0.2 to 1.0. So the fastest rate at 250 °C moved over a hundredfold on 17 of 75 faces. Both searches share their potentials and their rules for sites, and can miss the same path. These are calculated steps on ideal slabs, and no forecast of whether or where a film grows, even where the methods agree. A rule that we built on such steps called 22 of 50 published cases of selective deposition rightly (44%), where always saying “no selectivity” gets 25."], "members": [{"member": "amorphous HfO₂ with 6.7 OH per nm²", "note": "O–H* + HfCpCl₃ → O–Hf(C₅H₅)Cl₂* + HCl. Somewhere on its path other bonds changed too, or an inhibitor was pushed up.", "r²SCAN+rVV10": -0.05, "rev-vdW-DF2": 0.11, "optB88-vdW": -0.2, "HSE06-D3(BJ)": -0.31, "ωB97M-V": -0.06}, {"member": "amorphous SiO₂ with 4.1 OH per nm²", "note": "O–H* + HfCpCl₃ → O–Hf(C₅H₅)Cl₂* + HCl.", "r²SCAN+rVV10": 0.03, "rev-vdW-DF2": 0.13, "optB88-vdW": -0.18, "HSE06-D3(BJ)": -0.04, "ωB97M-V": -0.05}, {"member": "bare Ru(0001)", "note": "HfCpCl₃ → Hf(C₅H₅)Cl₂* + Cl*.", "r²SCAN+rVV10": -2.69, "rev-vdW-DF2": -2.22, "optB88-vdW": -2.26}, {"member": "bare W(110)", "note": "HfCpCl₃ → Hf(C₅H₅)Cl₂* + Cl*. It's taken to have no barrier, which DFT didn't test."}], "agreement": {"margin": 0.1, "all methods": {"on_each_member's_sign": {"agree": 1, "disagree": 2}, "on_each_pair's_order": {"agree": 2, "disagree": 0, "too_close_to_tell": 1}}, "rev-vdW-DF2 against r²SCAN+rVV10": {"on_each_member's_sign": {"agree": 1, "disagree": 0, "too_close_to_tell": 2}, "on_each_pair's_order": {"agree": 2, "disagree": 0, "too_close_to_tell": 1}, "mean_difference": 0.243, "mean_absolute_difference_as_percent_of_the_mean_size": 26.4, "mean_absolute_difference_in_changes_between_members_as_percent_of_their_mean_size": 13.6}, "optB88-vdW against r²SCAN+rVV10": {"on_each_member's_sign": {"agree": 1, "disagree": 0, "too_close_to_tell": 2}, "on_each_pair's_order": {"agree": 2, "disagree": 0, "too_close_to_tell": 1}, "mean_difference": 0.0233, "mean_absolute_difference_as_percent_of_the_mean_size": 28.5, "mean_absolute_difference_in_changes_between_members_as_percent_of_their_mean_size": 23.5}, "HSE06-D3(BJ) against r²SCAN+rVV10": {"on_each_member's_sign": {"agree": 0, "disagree": 0, "too_close_to_tell": 2}, "on_each_pair's_order": {"agree": 0, "disagree": 0, "too_close_to_tell": 1}, "mean_difference": -0.165, "mean_absolute_difference_as_percent_of_the_mean_size": null, "mean_absolute_difference_in_changes_between_members_as_percent_of_their_mean_size": null}, "ωB97M-V against r²SCAN+rVV10": {"on_each_member's_sign": {"agree": 0, "disagree": 0, "too_close_to_tell": 2}, "on_each_pair's_order": {"agree": 0, "disagree": 0, "too_close_to_tell": 1}, "mean_difference": -0.045, "mean_absolute_difference_as_percent_of_the_mean_size": null, "mean_absolute_difference_in_changes_between_members_as_percent_of_their_mean_size": null}}}]}